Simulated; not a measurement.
{"title": "Ordered monolayers of R–PO(OH)₂ (R = octadecyl) on bare Nb(110)", "method": "Plane-wave PAW DFT in VASP 6.6.1, at 0 K with no vibrations. rev-vdW-DF2 relaxed the structures, and r²SCAN+rVV10, optB88-vdW and BEEF-vdW are single points on those. The three vdW-DFs use VASP's recommended PAW datasets at 500 eV, and r²SCAN+rVV10 harder ones at 600 eV. The single points have real-space projectors, a dipole correction and on a metal a finer mesh of k-points than the relaxations. Smearing is Gaussian, of 0.15 eV on a metal and otherwise 0.03, and energies are extrapolated to none. At each density, rigid molecules with extended chains were packed from random starts, the learned potential PET-MAD-S with D3 relaxed and varied the best of those, and DFT relaxed the lowest few. The free molecule is the lowest of up to four conformers, with its chain extended. A second search on the potential began from the lowest arrangements of the heads and their protons that it had found with ethyl tails.", "known_errors": "This kind of calculation missed our marks against measured monolayers, each of which was compared at its measured density, or else at the one with the lowest energy per molecule. For 33 layers the change of work function was off by 0.5 to 0.6 eV (69 to 87%, by the functional), mostly too negative, which is about as poor as guessing one value. Only 8 of those were measured from a clean face, and there rev-vdW-DF2 was off by 0.4 eV (56%). The tilts of 22 were off by 23° (109%), mostly too large. The thicknesses of 13 were off by 18%, and the densities of 18 by 19%, both mostly too small. The energies are unchecked. A second, harder search of 55 random layers found a packing over 0.1 eV lower for 3 of them, by up to 0.3 eV (16%). It moved their changes of work function, which depend strongly on the packing, by about 0.14 eV (12%) on average, and by up to 1.6 eV. Finer k-points moved 16 layers' energies by at most 0.02 eV (0.3% on average). The layer is a perfect crystal with at most three molecules in its cell, on a flat face. So small a cell can space the heads unevenly, which overstates a layer's crowding. A real layer has disordered chains, domains and pinholes, and may rebuild the face, as thiolates do on Cu, Ag and Au by binding adatoms. The search started from the stated form of the head, with acidic protons free to move, so another form may be lower. No barrier to forming the layer, or to its falling apart, was calculated. The energies leave out the entropy that a gas loses on binding, and any solvent, so they don't by themselves say which density forms. ", "face": {"name": "bare Nb(110)", "made": "The slab was cut from the bulk crystal, with 4 atomic layers. The lowest 2 are held at the bulk's places. It keeps the lattice constants of r²SCAN+rVV10, and was relaxed again in each layer's own cell."}, "molecule": {"formula": "C₁₈H₃₉O₃P", "smiles": "OP(=O)(O)CCCCCCCCCCCCCCCCCC", "R": "octadecyl"}, "equation": "R–PO(OH)₂ → RPO₃H* + ½ H₂", "notation": "* marks what is on the face, and a negative energy is downhill from the clean face and the gas. A tilt is from the face's normal, and the thickness runs from the clean face's highest atom to each molecule's highest, both other than H, and is averaged over the cell's molecules. The change of work function is that of the vacuum level over the face, against that under the slab.", "layers": [{"molecules_per_nm²": 5.21, "area_per_molecule_Å²": 19.2, "molecules_in_the_cell": 2, "k_points": "5×9", "energy_of_the_equation_per_molecule_eV": {"rev-vdW-DF2": -4.48, "r²SCAN+rVV10": -4.75, "optB88-vdW": -5.25, "BEEF-vdW": -3.58}, "energy_per_area_in_rev-vdW-DF2_eV_per_nm²": -23.3, "change_of_work_function_eV": {"rev-vdW-DF2": -2.39, "r²SCAN+rVV10": -2.58, "optB88-vdW": -2.37, "BEEF-vdW": -2.28}, "work_function_of_the_clean_slab_eV": {"rev-vdW-DF2": 4.68, "r²SCAN+rVV10": 4.68, "optB88-vdW": 4.71, "BEEF-vdW": 4.68}, "tilt_of_each_tail_degrees": [26, 26], "thickness_Å": 24.0, "gauche_bonds_within_the_cell's_tails": 0, "each_molecule's_bonds_to_the_face_Å": ["O–Nb 2.24, O–Nb 2.27, O–Nb 2.35, O–Nb 2.35", "O–Nb 2.22, O–Nb 2.24"], "packings_relaxed_with_the_potential": 236, "DFT's_other_packings_above_it_eV_per_molecule": [0.04, 0.1, 0.23]}, {"molecules_per_nm²": 4.34, "area_per_molecule_Å²": 23.0, "molecules_in_the_cell": 1, "k_points": "8×10", "energy_of_the_equation_per_molecule_eV": {"rev-vdW-DF2": -4.48, "r²SCAN+rVV10": -4.74, "optB88-vdW": -5.21, "BEEF-vdW": -3.7}, "energy_per_area_in_rev-vdW-DF2_eV_per_nm²": -19.5, "change_of_work_function_eV": {"rev-vdW-DF2": -2.31, "r²SCAN+rVV10": -2.49, "optB88-vdW": -2.29, "BEEF-vdW": -2.21}, "work_function_of_the_clean_slab_eV": {"rev-vdW-DF2": 4.68, "r²SCAN+rVV10": 4.67, "optB88-vdW": 4.71, "BEEF-vdW": 4.68}, "tilt_of_each_tail_degrees": [41], "thickness_Å": 20.7, "gauche_bonds_within_the_cell's_tails": 0, "each_molecule's_bonds_to_the_face_Å": ["O–Nb 2.29, O–Nb 2.31, O–Nb 2.32, O–Nb 2.35"], "packings_relaxed_with_the_potential": 236, "DFT's_other_packings_above_it_eV_per_molecule": [0.07, 0.21]}, {"molecules_per_nm²": 3.72, "area_per_molecule_Å²": 26.9, "molecules_in_the_cell": 2, "k_points": "4×9", "energy_of_the_equation_per_molecule_eV": {"rev-vdW-DF2": -4.59, "r²SCAN+rVV10": -4.84, "optB88-vdW": -5.34, "BEEF-vdW": -3.9}, "energy_per_area_in_rev-vdW-DF2_eV_per_nm²": -17.1, "change_of_work_function_eV": {"rev-vdW-DF2": -2.0, "r²SCAN+rVV10": -2.16, "optB88-vdW": -1.98, "BEEF-vdW": -1.9}, "work_function_of_the_clean_slab_eV": {"rev-vdW-DF2": 4.69, "r²SCAN+rVV10": 4.68, "optB88-vdW": 4.71, "BEEF-vdW": 4.68}, "tilt_of_each_tail_degrees": [49, 49], "thickness_Å": 18.5, "gauche_bonds_within_the_cell's_tails": 0, "each_molecule's_bonds_to_the_face_Å": ["O–Nb 2.27, O–Nb 2.28, O–Nb 2.29, O–Nb 2.30", "O–Nb 2.19, O–Nb 2.21"], "packings_relaxed_with_the_potential": 237, "DFT's_other_packings_above_it_eV_per_molecule": [0.01, 0.18]}], "between_the_densities": {"molecules_per_nm²_with_the_lowest_energy_per_molecule": {"rev-vdW-DF2": 3.72, "r²SCAN+rVV10": 3.72, "optB88-vdW": 3.72, "BEEF-vdW": 3.72}, "one_density_is_within_0.05_eV_of_the_lowest_in_every_method": true, "energy_of_each_added_molecule_eV": {"from 3.72 to 4.34 per nm²": {"rev-vdW-DF2": -3.8, "r²SCAN+rVV10": -4.2, "optB88-vdW": -4.5, "BEEF-vdW": -2.6}, "from 4.34 to 5.21 per nm²": {"rev-vdW-DF2": -4.5, "r²SCAN+rVV10": -4.8, "optB88-vdW": -5.4, "BEEF-vdW": -2.9}}, "note": "An added molecule's energy is a small difference between two layers, which magnifies their errors several times."}, "structure_of_one_layer": {"molecules_per_nm²": 4.34, "cell_Å": [[0.951, 5.379, 0.0], [-3.804, 2.69, 0.0], [0.0, 0.0, 54.0]], "atoms_Å": ["Nb -2.85 4.03 1.00 held", "Nb -1.90 5.38 3.33 held", "Nb -1.94 1.31 5.65", "Nb -0.96 2.59 7.84", "Nb 0.00 4.03 1.00 held", "Nb 0.00 0.00 3.33 held", "Nb -2.83 4.05 5.67", "Nb -1.89 5.39 8.10", "Nb -1.90 1.34 1.00 held", "Nb -0.95 2.69 3.33 held", "Nb -0.00 4.03 5.70", "Nb -0.02 0.04 7.92", "O -1.31 3.88 9.73", "P -0.05 3.79 10.62", "O 1.23 4.15 9.82", "O 0.08 2.31 11.21", "C -0.23 4.83 12.07", "C 1.02 4.85 12.96", "C 0.91 5.89 14.08", "C 2.13 5.88 15.01", "C 2.13 7.00 16.04", "C 3.34 6.95 16.97", "C 3.40 8.09 17.98", "C 4.62 8.02 18.90", "C 4.70 9.17 19.90", "C 5.92 9.09 20.81", "C 6.00 10.24 21.82", "C 7.23 10.17 22.73", "C 7.29 11.31 23.75", "C 8.50 11.25 24.67", "C 8.53 12.39 25.69", "C 9.72 12.35 26.65", "C 9.71 13.51 27.64", "C 10.90 13.50 28.60", "H 0.15 1.68 10.42", "H -0.46 5.83 11.68", "H -1.12 4.47 12.61", "H 1.18 3.85 13.39", "H 1.91 5.08 12.34", "H 0.80 6.89 13.62", "H -0.01 5.71 14.67", "H 2.18 4.90 15.52", "H 3.05 5.94 14.40", "H 2.11 7.98 15.52", "H 1.20 6.96 16.64", "H 3.34 5.98 17.51", "H 4.27 6.95 16.36", "H 2.47 8.09 18.59", "H 3.40 9.06 17.44", "H 5.54 8.01 18.28", "H 4.60 7.06 19.44", "H 3.78 9.19 20.52", "H 4.71 10.13 19.36", "H 5.91 8.13 21.36", "H 6.84 9.07 20.20", "H 6.01 11.20 21.27", "H 5.09 10.25 22.44", "H 8.15 10.17 22.12", "H 7.23 9.20 23.27", "H 6.36 11.30 24.36", "H 7.28 12.28 23.21", "H 8.51 10.28 25.21", "H 9.43 11.27 24.07", "H 8.54 13.36 25.15", "H 7.59 12.39 26.27", "H 10.66 12.36 26.07", "H 9.71 11.39 27.20", "H 9.70 14.47 27.08", "H 8.77 13.49 28.22", "H 10.92 12.58 29.21", "H 11.86 13.54 28.05", "H 10.88 14.36 29.29"]}, "run_times": ["rev-vdW-DF2 relaxation of a molecule in VASP, with the learned potential PET-MAD-S choosing the steps, 3 runs (61 atoms): 573 to 789 s each on 32 vCPUs (AMD EPYC).", "single points of a molecule in VASP, in rev-vdW-DF2, optB88-vdW, BEEF-vdW (61 atoms): 480 s on 32 vCPUs (AMD EPYC).", "single points of a molecule in VASP, in r²SCAN+rVV10 (61 atoms): 666 s on 32 vCPUs (Intel Xeon).", "rev-vdW-DF2 relaxation of a molecule in VASP, with the learned potential PET-MAD-S choosing the steps (2 atoms): 160 s on 8 vCPUs (AMD EPYC).", "single points of a molecule in VASP, in rev-vdW-DF2, optB88-vdW, BEEF-vdW (2 atoms): 206 s on 8 vCPUs (AMD EPYC).", "single points of a molecule in VASP, in r²SCAN+rVV10 (2 atoms): 183 s on 8 vCPUs (AMD EPYC).", "search over packings with the learned potential PET-MAD-S and D3, 12 runs (44 to 148 atoms): 209 to 1,447 s each on 32 vCPUs (AMD EPYC, Intel Xeon).", "rev-vdW-DF2 relaxation in VASP, with the learned potential PET-MAD-S choosing the steps, 13 runs (72 to 148 atoms): 1,809 to 20,269 s each on 32 vCPUs (AMD EPYC, Intel Xeon).", "rev-vdW-DF2 relaxation in VASP, with the learned potential PET-MAD-S choosing the steps, 7 runs (12 to 28 atoms): 904 to 7,563 s each on 16 vCPUs (AMD EPYC, Intel Xeon).", "single points in VASP, in rev-vdW-DF2, optB88-vdW, BEEF-vdW, 3 runs (72 to 148 atoms): 1,926 to 5,724 s each on 32 vCPUs (AMD EPYC, Intel Xeon).", "single points in VASP, in r²SCAN+rVV10, 6 runs (12 to 148 atoms): 3,152 to 8,523 s each on 32 vCPUs (AMD EPYC, Intel Xeon).", "single points in VASP, in rev-vdW-DF2, with spin, 3 runs (72 to 148 atoms): 1,416 to 2,170 s each on 32 vCPUs (AMD EPYC, Intel Xeon).", "single points in VASP, in rev-vdW-DF2, optB88-vdW, BEEF-vdW, 3 runs (12 to 28 atoms): 2,745 to 5,509 s each on 16 vCPUs (Intel Xeon).", "search over packings with the learned potential PET-MAD-S and D3, 6 runs (24 to 72 atoms): 124 to 556 s each on 16 vCPUs (AMD EPYC, Intel Xeon)."]}